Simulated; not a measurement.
{"material": "R-3m PdCoO₂(01-12) on F-43m GaN(110)", "family": "metals on semiconductors and insulators", "design": {"substrate": "GaN F-43m", "film": "PdCoO2", "fit": 1}, "method": "One abrupt interface between two stoichiometric slabs in vacuum, at 0 K, with the film strained to the substrate. Indices are on the axes of each space group's standard setting. Each crystal was relaxed beforehand in r²SCAN+rVV10 in VASP. The learned potential PET-MAD ranked its faces and endings, and with D3 chose the arrangement, and but for magnetic metals and some other magnets set the film's thinning and inner displacements and each slab's far face, which DFT holds as they are. r²SCAN+rVV10 in our DFT code (PAW, 480 eV, dipole correction) relaxed up to 6 Å on each side of the interface, and the same atoms of each slab alone, for up to three pairs of endings. The values are those of the pair with the highest work of separation less the cost of its two cuts, which is the potential's less what the bare slabs gain in DFT. Band edges are those of the unstrained bulk crystals in HSE06, plus any spin–orbit shift from r²SCAN in VASP, lined up by the atoms' potentials in each slab's middle, and followed to the interface along any field there.", "check_against_measurements": {"summary": "The barriers were compared with published measurements on 249 pairs, whatever face was measured and with a pair's two barriers related by its measured gap, and were 0.45 eV off for electrons and 0.53 for holes (root mean square), with the largest misses on wide gaps. Their differences between two substrates under one metal beat predicting none, though for electrons only narrowly without the gaps of over 5 eV, but those between two metals on one substrate didn't: they were 0.44 eV off against 0.38, though 70% of those measured at 0.2 eV or more had the right sign. The works were compared with those of 62 pairs, mostly from liquid drops on ceramics or glass and then raised by 28% (the median by which the solid metals' calculated surface energies exceed their liquids' measured surface tensions), and were 0.76 J/m² too high on average, most of all on nitrides, SiC and diamond, and their differences were worse than predicting none (1.04 against 0.54 J/m²). The dipole is unchecked. Where two metals' barriers were calculated to differ by 0.65 eV or more, the measured difference was typically a third of that, so a ranking of metals is the calculation's, and may not hold in real contacts. The 25 electron barriers that were calculated at 0.6 eV or less, with 1.5 eV or more for holes, were 0.5 eV too low on average. About a fifth of the library was added after this comparison: most of its magnets, ordered alloys and semimetals, every crystal of over 24 atoms, and those with Pr, Nd or a noble gas. Eleven electron barriers with those metals, seven of them Cr's, were then 0.77 eV off, or 0.43 without Cr on BN, which was 2.2 eV too low. Three more were stopped unfinished.", "properties": {"electron barrier": {"bar": "missed, with an error in a change of substrate of 0.63 eV, against a bar of 0.40 and 1.31 for predicting no change", "least_change_taken_as_resolved": "0.65 eV"}, "hole barrier": {"bar": "missed, with an error in a change of substrate of 0.80 eV, against a bar of 0.40 and 1.71 for predicting no change", "least_change_taken_as_resolved": "0.8 eV"}}, "failed": {"a barrier's change between two metals on one substrate": "an error of 0.44 eV, against a bar of 0.40 and 0.38 for predicting no change", "work of separation": "an error in a change of 1.04 J/m², against a bar of 0.45 and 0.54 for predicting no change"}}, "warnings": ["Nothing tests how far the two crystals would react in time, or whether this interface could be grown. Other faces, endings or oxygen contents can give very different values."], "caution": "Some of these results are doubtful; see the notes after them.", "substrate": {"formula": "GaN", "space_group": "F-43m", "lattice_lengths_A": [4.497, 4.497, 4.497], "face": "(110)", "cells_in_the_ending": 1, "outer_planes_before_relaxing": "GaN, GaN at 1.6 Å", "on_the_relaxed_bare_face": "each element's outermost atom lies at a depth of 0.0 Å for N and 0.2 Å for Ga", "hse06_gap_eV": 3.0, "r2scan_rvv10_gap_without_spin_orbit_coupling_eV": 2.14, "spin_orbit_coupling_included": true, "bare_ionisation_energy_eV": 6.66, "bare_electron_affinity_eV": 3.66}, "film": {"formula": "PdCoO2", "space_group": "R-3m", "lattice_lengths_A": [2.817, 2.817, 17.74], "face": "(01-12)", "cells_in_the_ending": 1, "outer_planes_before_relaxing": "O, PdCo at 0.5 Å, O at 1.1 Å, O at 2.4 Å", "on_the_relaxed_bare_face": "each element's outermost atom lies at a depth of 0.0 Å for O, 0.5 Å for Co and 0.5 Å for Pd", "note": "The lattice lengths are the unstrained crystal's, and the bare levels the strained film's.", "bare_work_function_eV": 5.02}, "fit": "5 cells of PdCoO₂(01-12) on 6 of GaN(110), with [01-1-1] along [1-10], in 85.8 Å² and 244 atoms; the film is strained by +3.7% and −4.2% in the plane and +0.2% along its normal", "values": {"electron_barrier_eV": 1.12, "hole_barrier_eV": 1.88, "work_of_separation_J_per_m2": 1.69, "shortest_distance_across_A": 1.9, "interface_dipole_eV": 0.23}, "standard_errors": {}, "definitions": {"electron_barrier_eV": "The substrate's conduction edge less the Fermi level.", "hole_barrier_eV": "The Fermi level less the substrate's valence edge.", "work_of_separation_J_per_m2": "The energy to part the interface into two relaxed slabs, with the film still strained.", "shortest_distance_across_A": "The shortest distance between an atom of the substrate and one of the film.", "interface_dipole_eV": "How far joining raises the film's levels against the substrate's, from where a common vacuum level puts them."}, "search": ["the learned potential PET-MAD, with D3's dispersion, relaxed 32 placings, and has a work of separation of 1.67 J/m² for this one", "GaN ends, before relaxing and in one cell of its face, in GaN, GaN at 1.6 Å", "PdCoO₂ ends, before relaxing and in one cell of its face, in O, PdCo at 0.5 Å, O at 1.1 Å, O at 2.4 Å"], "other_endings": [], "bonding": "shortest distance across 1.90 Å (O–Ga, the film's atom first); contacts within 1.17 times their covalent radii and 0.7 Å of both atoms' shortest: O–Ga 3.5 per nm² at 1.90–1.96 Å, Co–N 3.5 per nm² at 2.01–2.11 Å, Pd–N 1.2 per nm² at 2.34 Å, Pd–Ga 3.5 per nm² at 2.58–2.73 Å, Co–Ga 1.2 per nm² at 2.59 Å", "structure": {"cell_A": [[6.359, 0.0, 0.0], [0.0, 13.49, 0.0], [0.0, 0.0, 43.2]], "symbols": "Ga N Ga N Ga N Ga N Ga N Ga N Ga N Ga N Ga N Ga N Ga N Ga N Ga N Ga N Ga N Ga N Ga N Ga N Ga N Ga N Ga N Ga N Ga N Ga N Ga N Ga N Ga N Ga N Ga N Ga N Ga N Ga N Ga N Ga N Ga N Ga N Ga N Ga N Ga N Ga N Ga N Ga N Ga N Ga N Ga N Ga N Ga N Ga N Ga N Ga N Ga N Ga N Ga N Ga N Ga N Ga N Ga N Ga N Ga N Ga N Ga N Ga N Ga N Ga N Ga N Ga N Ga N Ga N Ga N Ga N Ga N Ga N O Co Pd O O Co Pd O O Co Pd O O Co Pd O O Co Pd O O Co Pd O O Co Pd O O Co Pd O O Co Pd O O Co Pd O O Co Pd O O Co Pd O O Co Pd O O Co Pd O O Co Pd O O Co Pd O O Co Pd O O Co Pd O O Co Pd O O Co Pd O O Co Pd O O Co Pd O O Co Pd O O Co Pd O O Co Pd O", "substrate_atoms": 144, "positions_from_the_learned_potential_A": [[1.59, 2.47, 7.12], [3.18, 3.36, 6.89], [0.0, 0.02, 8.45], [1.59, 1.12, 8.49], [1.59, 2.26, 10.1], [0.0, 3.38, 10.07], [0.0, 0.0, 11.66], [1.59, 1.12, 11.66], [1.59, 2.25, 13.25], [0.0, 3.37, 13.25], [3.18, 0.0, 14.84], [1.59, 1.12, 14.84], [1.59, 2.25, 16.43], [3.18, 3.37, 16.43], [0.0, 0.0, 18.02], [1.59, 1.12, 18.02], [1.59, 2.26, 19.59], [6.36, 3.37, 19.6], [0.01, 0.0, 21.14], [1.59, 1.12, 21.17], [1.59, 2.3, 22.72], [6.34, 3.34, 22.67], [0.03, 0.2, 24.16], [1.56, 1.28, 24.37], [1.59, 6.96, 7.12], [3.18, 7.86, 6.89], [0.0, 4.51, 8.45], [1.59, 5.61, 8.49], [1.59, 6.75, 10.1], [0.0, 7.88, 10.07], [0.0, 4.5, 11.66], [1.59, 5.62, 11.66], [1.59, 6.74, 13.25], [0.0, 7.87, 13.25], [3.18, 4.5, 14.84], [1.59, 5.62, 14.84], [1.59, 6.74, 16.43], [3.18, 7.87, 16.43], [0.0, 4.5, 18.02], [1.59, 5.62, 18.02], [1.59, 6.75, 19.62], [0.0, 7.88, 19.63], [6.36, 4.53, 21.15], [1.59, 5.64, 21.23], [1.58, 6.67, 22.92], [6.36, 7.82, 22.83], [6.28, 4.4, 24.25], [1.53, 5.32, 24.38], [1.59, 11.46, 7.12], [3.18, 12.35, 6.89], [0.0, 9.01, 8.45], [1.59, 10.11, 8.49], [1.59, 11.25, 10.1], [0.0, 12.38, 10.07], [0.0, 8.99, 11.66], [1.59, 10.12, 11.66], [1.59, 11.24, 13.25], [0.0, 12.37, 13.25], [3.18, 8.99, 14.84], [1.59, 10.12, 14.84], [1.59, 11.24, 16.43], [3.18, 12.37, 16.43], [0.0, 8.99, 18.02], [1.59, 10.12, 18.02], [1.59, 11.22, 19.62], [0.0, 12.34, 19.6], [0.01, 8.99, 21.22], [1.59, 10.12, 21.25], [1.59, 11.25, 22.87], [0.03, 12.39, 22.77], [6.28, 9.09, 24.27], [1.53, 10.03, 24.4], [4.77, 2.47, 7.12], [0.0, 3.36, 6.89], [3.18, 0.02, 8.45], [4.77, 1.12, 8.49], [4.77, 2.26, 10.1], [3.18, 3.38, 10.07], [3.18, 0.0, 11.66], [4.77, 1.12, 11.66], [4.77, 2.25, 13.25], [3.18, 3.37, 13.25], [6.36, 0.0, 14.84], [4.77, 1.12, 14.84], [4.77, 2.25, 16.43], [6.36, 3.37, 16.43], [3.18, 0.0, 18.02], [4.77, 1.12, 18.02], [4.77, 2.25, 19.59], [3.18, 3.37, 19.59], [3.17, 13.48, 21.16], [4.77, 1.09, 21.14], [4.78, 2.25, 22.69], [3.2, 3.34, 22.68], [3.18, 0.23, 24.23], [4.82, 1.16, 24.26], [4.77, 6.96, 7.12], [0.0, 7.86, 6.89], [3.18, 4.51, 8.45], [4.77, 5.61, 8.49], [4.77, 6.75, 10.1], [3.18, 7.88, 10.07], [3.18, 4.5, 11.66], [4.77, 5.62, 11.66], [4.77, 6.74, 13.25], [3.18, 7.87, 13.25], [6.36, 4.5, 14.84], [4.77, 5.62, 14.84], [4.77, 6.74, 16.43], [6.36, 7.87, 16.43], [3.18, 4.5, 18.02], [4.77, 5.62, 18.02], [4.77, 6.76, 19.6], [3.18, 7.87, 19.62], [3.18, 4.52, 21.15], [4.77, 5.64, 21.18], [4.77, 6.73, 22.8], [3.17, 7.82, 22.82], [3.23, 4.45, 24.23], [4.8, 5.54, 24.3], [4.77, 11.46, 7.12], [0.0, 12.35, 6.89], [3.18, 9.01, 8.45], [4.77, 10.11, 8.49], [4.77, 11.25, 10.1], [3.18, 12.38, 10.07], [3.18, 8.99, 11.66], [4.77, 10.12, 11.66], [4.77, 11.24, 13.25], [3.18, 12.37, 13.25], [6.36, 8.99, 14.84], [4.77, 10.12, 14.84], [4.77, 11.24, 16.43], [6.36, 12.37, 16.43], [3.18, 8.99, 18.02], [4.77, 10.12, 18.02], [4.77, 11.23, 19.61], [3.18, 12.34, 19.61], [3.17, 8.98, 21.21], [4.76, 10.12, 21.22], [4.77, 11.33, 22.77], [3.15, 12.4, 22.81], [3.21, 9.14, 24.22], [4.78, 10.23, 24.31], [3.88, 3.37, 36.31], [4.99, 2.02, 35.79], [1.96, 3.37, 35.78], [6.29, 3.37, 35.39], [4.67, 2.02, 33.98], [5.89, 3.37, 33.5], [2.7, 2.03, 33.46], [0.74, 2.03, 32.98], [5.44, 3.38, 31.66], [0.29, 2.03, 31.14], [3.46, 3.37, 31.14], [1.5, 3.37, 30.6], [6.21, 2.03, 29.29], [1.07, 3.37, 28.74], [4.24, 2.04, 28.79], [2.28, 2.05, 28.22], [0.69, 3.37, 26.8], [1.89, 1.97, 26.32], [5.08, 3.38, 26.38], [3.09, 3.42, 25.84], [3.88, 6.07, 36.31], [4.99, 4.72, 35.79], [1.96, 6.07, 35.78], [6.29, 6.07, 35.39], [4.67, 4.72, 33.98], [5.89, 6.07, 33.5], [2.7, 4.72, 33.46], [0.74, 4.72, 32.98], [5.44, 6.07, 31.66], [0.29, 4.73, 31.14], [3.46, 6.07, 31.14], [1.5, 6.07, 30.64], [6.21, 4.72, 29.29], [1.07, 6.06, 28.81], [4.25, 4.71, 28.79], [2.28, 4.71, 28.26], [0.64, 6.09, 26.96], [1.88, 4.81, 26.41], [5.01, 6.09, 26.48], [3.1, 6.14, 26.13], [3.88, 8.77, 36.31], [4.99, 7.42, 35.79], [1.96, 8.77, 35.78], [6.29, 8.77, 35.39], [4.67, 7.42, 33.98], [5.89, 8.77, 33.5], [2.7, 7.42, 33.46], [0.74, 7.42, 32.98], [5.44, 8.77, 31.66], [0.29, 7.42, 31.14], [3.46, 8.77, 31.14], [1.5, 8.78, 30.63], [6.22, 7.42, 29.31], [1.08, 8.79, 28.8], [4.27, 7.41, 28.83], [2.29, 7.43, 28.36], [0.69, 8.77, 26.92], [1.93, 7.41, 26.57], [5.09, 8.72, 26.56], [3.12, 8.72, 26.06], [3.88, 11.47, 36.31], [4.99, 10.12, 35.79], [1.96, 11.47, 35.78], [6.29, 11.47, 35.39], [4.67, 10.12, 33.98], [5.89, 11.47, 33.5], [2.7, 10.12, 33.46], [0.74, 10.12, 32.98], [5.44, 11.47, 31.66], [0.29, 10.12, 31.14], [3.46, 11.47, 31.14], [1.5, 11.47, 30.62], [6.21, 10.12, 29.3], [1.05, 11.46, 28.79], [4.23, 10.13, 28.8], [2.28, 10.14, 28.26], [0.6, 11.44, 26.88], [1.88, 10.15, 26.38], [4.95, 11.44, 26.33], [3.01, 11.54, 25.93], [3.88, 0.67, 36.31], [4.99, 12.82, 35.79], [1.96, 0.68, 35.78], [6.29, 0.67, 35.39], [4.67, 12.82, 33.98], [5.89, 0.68, 33.5], [2.7, 12.82, 33.46], [0.74, 12.82, 32.98], [5.44, 0.68, 31.66], [0.29, 12.82, 31.14], [3.46, 0.67, 31.14], [1.5, 0.68, 30.63], [6.23, 12.83, 29.29], [1.08, 0.7, 28.79], [4.28, 12.81, 28.78], [2.28, 12.81, 28.37], [0.67, 0.69, 26.94], [1.89, 12.77, 26.59], [5.05, 0.67, 26.55], [3.11, 0.56, 26.16]], "relaxed_positions_A": [[1.59, 2.47, 7.12], [3.18, 3.36, 6.89], [0.0, 0.02, 8.45], [1.59, 1.12, 8.49], [1.59, 2.26, 10.1], [0.0, 3.38, 10.07], [0.0, 0.0, 11.66], [1.59, 1.12, 11.66], [1.59, 2.25, 13.25], [0.0, 3.37, 13.25], [3.18, 0.0, 14.84], [1.59, 1.12, 14.84], [1.59, 2.25, 16.43], [3.18, 3.37, 16.43], [0.0, 0.0, 18.02], [1.59, 1.12, 18.02], [1.58, 2.25, 19.6], [6.35, 3.37, 19.59], [0.0, -0.0, 21.16], [1.58, 1.12, 21.17], [1.57, 2.29, 22.74], [6.33, 3.33, 22.66], [-0.02, 0.22, 24.21], [1.53, 1.29, 24.41], [1.59, 6.96, 7.12], [3.18, 7.86, 6.89], [0.0, 4.51, 8.45], [1.59, 5.61, 8.49], [1.59, 6.75, 10.1], [0.0, 7.88, 10.07], [0.0, 4.5, 11.66], [1.59, 5.62, 11.66], [1.59, 6.74, 13.25], [0.0, 7.87, 13.25], [3.18, 4.5, 14.84], [1.59, 5.62, 14.84], [1.59, 6.74, 16.43], [3.18, 7.87, 16.43], [0.0, 4.5, 18.02], [1.59, 5.62, 18.02], [1.58, 6.76, 19.63], [-0.0, 7.89, 19.63], [6.35, 4.53, 21.15], [1.58, 5.64, 21.23], [1.56, 6.66, 22.94], [6.35, 7.81, 22.83], [6.25, 4.39, 24.25], [1.52, 5.3, 24.41], [1.59, 11.46, 7.12], [3.18, 12.35, 6.89], [0.0, 9.01, 8.45], [1.59, 10.11, 8.49], [1.59, 11.25, 10.1], [0.0, 12.38, 10.07], [0.0, 8.99, 11.66], [1.59, 10.12, 11.66], [1.59, 11.24, 13.25], [0.0, 12.37, 13.25], [3.18, 8.99, 14.84], [1.59, 10.12, 14.84], [1.59, 11.24, 16.43], [3.18, 12.37, 16.43], [0.0, 8.99, 18.02], [1.59, 10.12, 18.02], [1.58, 11.22, 19.64], [-0.0, 12.34, 19.6], [-0.01, 8.99, 21.24], [1.58, 10.13, 21.27], [1.57, 11.26, 22.91], [0.02, 12.41, 22.8], [6.26, 9.08, 24.28], [1.52, 10.04, 24.44], [4.77, 2.47, 7.12], [0.0, 3.36, 6.89], [3.18, 0.02, 8.45], [4.77, 1.12, 8.49], [4.77, 2.26, 10.1], [3.18, 3.38, 10.07], [3.18, 0.0, 11.66], [4.77, 1.12, 11.66], [4.77, 2.25, 13.25], [3.18, 3.37, 13.25], [6.36, 0.0, 14.84], [4.77, 1.12, 14.84], [4.77, 2.25, 16.43], [6.36, 3.37, 16.43], [3.18, 0.0, 18.02], [4.77, 1.12, 18.02], [4.76, 2.25, 19.58], [3.17, 3.37, 19.59], [3.16, 13.48, 21.18], [4.76, 1.08, 21.12], [4.76, 2.26, 22.65], [3.18, 3.33, 22.66], [3.17, 0.26, 24.26], [4.78, 1.2, 24.21], [4.77, 6.96, 7.12], [0.0, 7.86, 6.89], [3.18, 4.51, 8.45], [4.77, 5.61, 8.49], [4.77, 6.75, 10.1], [3.18, 7.88, 10.07], [3.18, 4.5, 11.66], [4.77, 5.62, 11.66], [4.77, 6.74, 13.25], [3.18, 7.87, 13.25], [6.36, 4.5, 14.84], [4.77, 5.62, 14.84], [4.77, 6.74, 16.43], [6.36, 7.87, 16.43], [3.18, 4.5, 18.02], [4.77, 5.62, 18.02], [4.76, 6.76, 19.6], [3.17, 7.88, 19.62], [3.17, 4.52, 21.15], [4.75, 5.64, 21.17], [4.76, 6.72, 22.81], [3.15, 7.81, 22.83], [3.21, 4.44, 24.22], [4.77, 5.52, 24.27], [4.77, 11.46, 7.12], [0.0, 12.35, 6.89], [3.18, 9.01, 8.45], [4.77, 10.11, 8.49], [4.77, 11.25, 10.1], [3.18, 12.38, 10.07], [3.18, 8.99, 11.66], [4.77, 10.12, 11.66], [4.77, 11.24, 13.25], [3.18, 12.37, 13.25], [6.36, 8.99, 14.84], [4.77, 10.12, 14.84], [4.77, 11.24, 16.43], [6.36, 12.37, 16.43], [3.18, 8.99, 18.02], [4.77, 10.12, 18.02], [4.76, 11.22, 19.62], [3.17, 12.34, 19.61], [3.16, 8.98, 21.23], [4.76, 10.12, 21.22], [4.76, 11.33, 22.8], [3.14, 12.42, 22.83], [3.19, 9.13, 24.23], [4.76, 10.19, 24.28], [3.96, 3.37, 36.34], [5.06, 2.03, 35.82], [2.03, 3.38, 35.81], [6.36, 3.37, 35.42], [4.75, 2.03, 34.01], [5.96, 3.38, 33.53], [2.77, 2.03, 33.49], [0.81, 2.03, 33.01], [5.51, 3.38, 31.69], [0.36, 2.03, 31.17], [3.54, 3.38, 31.17], [1.57, 3.38, 30.63], [6.27, 2.04, 29.32], [1.12, 3.37, 28.77], [4.29, 2.05, 28.83], [2.34, 2.06, 28.26], [0.71, 3.37, 26.85], [1.91, 1.97, 26.34], [5.11, 3.36, 26.39], [3.1, 3.42, 25.84], [3.96, 6.07, 36.34], [5.06, 4.72, 35.82], [2.03, 6.07, 35.81], [6.36, 6.07, 35.42], [4.75, 4.73, 34.01], [5.96, 6.07, 33.53], [2.77, 4.73, 33.49], [0.81, 4.73, 33.01], [5.51, 6.08, 31.69], [0.36, 4.73, 31.17], [3.54, 6.07, 31.17], [1.57, 6.07, 30.67], [6.26, 4.72, 29.32], [1.12, 6.06, 28.84], [4.3, 4.71, 28.82], [2.33, 4.71, 28.29], [0.67, 6.09, 27.0], [1.9, 4.81, 26.43], [5.01, 6.08, 26.54], [3.1, 6.15, 26.16], [3.96, 8.77, 36.34], [5.06, 7.42, 35.82], [2.03, 8.77, 35.81], [6.36, 8.77, 35.42], [4.75, 7.42, 34.01], [5.96, 8.77, 33.53], [2.77, 7.42, 33.49], [0.81, 7.42, 33.01], [5.51, 8.77, 31.69], [0.36, 7.43, 31.17], [3.54, 8.77, 31.17], [1.57, 8.78, 30.67], [6.28, 7.42, 29.34], [1.12, 8.79, 28.83], [4.32, 7.41, 28.86], [2.33, 7.43, 28.38], [0.71, 8.78, 26.98], [1.94, 7.42, 26.6], [5.11, 8.73, 26.56], [3.13, 8.72, 26.08], [3.96, 11.47, 36.34], [5.06, 10.12, 35.82], [2.03, 11.47, 35.81], [6.36, 11.47, 35.42], [4.75, 10.12, 34.01], [5.96, 11.47, 33.53], [2.77, 10.12, 33.49], [0.81, 10.12, 33.01], [5.51, 11.47, 31.69], [0.36, 10.12, 31.17], [3.54, 11.47, 31.17], [1.57, 11.47, 30.66], [6.26, 10.12, 29.33], [1.1, 11.46, 28.82], [4.28, 10.13, 28.84], [2.32, 10.13, 28.31], [0.64, 11.45, 26.95], [1.9, 10.15, 26.41], [4.99, 11.45, 26.42], [3.04, 11.54, 25.99], [3.96, 0.68, 36.34], [5.06, 12.82, 35.82], [2.03, 0.68, 35.81], [6.36, 0.68, 35.42], [4.75, 12.82, 34.01], [5.96, 0.68, 33.53], [2.77, 12.82, 33.49], [0.81, 12.82, 33.01], [5.51, 0.68, 31.69], [0.36, 12.82, 31.17], [3.54, 0.68, 31.17], [1.57, 0.68, 30.67], [6.27, 12.83, 29.34], [1.13, 0.7, 28.83], [4.32, 12.81, 28.83], [2.33, 12.81, 28.39], [0.71, 0.69, 27.0], [1.92, 12.78, 26.62], [5.09, 0.67, 26.6], [3.14, 0.57, 26.19]], "largest_force_eV_per_A": 0.058}, "notes_on_the_results": {"known_limit": "Against measurements of liquid metals on crystals with a gap, this method's works of separation did worse than predicting no change. They are those of ideal, clean faces, and can be many times the measured ones, above all on diamond, SiC and nitrides. Our DFT code often warns that a k-mesh, which is shifted off Γ, lacks the crystal's symmetry. For 107 bulk crystals with that warning, the HSE06 gaps were within 0.1 eV of VASP's. Its effect on the slabs is untested. "}, "run_times": ["structure search with the learned potential PET-MAD and D3 (244 atoms): 438 s on 16 vCPUs (Intel Xeon).", "r²SCAN+rVV10 potentials and edges of a bulk crystal in our DFT code (2 atoms): 6 s on 16 vCPUs (AMD EPYC).", "HSE06 band edges of a bulk crystal in our DFT code (2 atoms): 4 s on 16 vCPUs (AMD EPYC).", "r²SCAN+rVV10 relaxation of a slab in our DFT code, 3 runs (100 to 244 atoms): 100 to 1,542 s each on 16 vCPUs (Intel Xeon).", "r²SCAN+rVV10 single point of a slab in our DFT code (244 atoms): 902 s on 60 vCPUs (Intel Xeon).", "r²SCAN+rVV10 single point of a slab in our DFT code, 2 runs (100 to 144 atoms): 257 to 403 s each on 16 vCPUs (Intel Xeon)."]}